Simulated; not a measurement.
{"material": "P3₂21 CaIr₂P₂(0001) on Fm-3m K₂PdCl₆(111)", "family": "junctions of semiconductors and insulators", "design": {"substrate": "K2PdCl6", "film": "CaIr2P2", "fit": 1}, "method": "One abrupt interface between two stoichiometric slabs in vacuum, at 0 K, with the film strained to the substrate. Indices are on the axes of each space group's standard setting. Each crystal was relaxed beforehand in r²SCAN+rVV10 in VASP. The learned potential PET-MAD ranked its faces and endings, and with D3 chose the arrangement, and but for magnetic metals and some other magnets set the film's thinning and inner displacements and each slab's far face, which DFT holds as they are. r²SCAN+rVV10 in our DFT code (PAW, 480 eV, dipole correction) relaxed up to 6 Å on each side of the interface, and the same atoms of each slab alone, for up to three pairs of endings. The values are those of the pair with the highest work of separation less the cost of its two cuts, which is the potential's less what the bare slabs gain in DFT. Band edges are those of the unstrained bulk crystals in HSE06, plus any spin–orbit shift from r²SCAN in VASP, lined up by the atoms' potentials in each slab's middle, and followed to the interface along any field there.", "check_against_measurements": {"summary": "The valence offsets were compared with published measurements on 103 pairs, whatever face was measured, and the conduction offsets on 40, many of them derived from measured gaps. They were 0.91 and 0.93 eV off (root mean square). Half of the valence offsets were within 0.38 eV, but 19 missed by over 1 eV, and the worst by 3.9 eV. Sorted afterwards, those with a face that is said to be made neutral by a partly filled plane, or with a warning of a field, did no better than predicting no change, and those with a gap of over 6 eV were about 1.2 eV off. The work and the dipole are unchecked. About a fifth of the library was added after this comparison: most of its magnets, ordered alloys and semimetals, every crystal of over 24 atoms, and those with Pr, Nd or a noble gas.", "properties": {"valence offset": {"bar": "missed, with a mean error in a change of 0.92 eV, against a bar of 0.35 and 1.76 for predicting no change", "least_change_taken_as_resolved": "0.95 eV"}, "conduction offset": {"bar": "missed, with a mean error in a change of 0.70 eV, against a bar of 0.35 and 1.42 for predicting no change", "least_change_taken_as_resolved": "0.95 eV"}}}, "known_limit": "Our DFT code often warns that a k-mesh, which is shifted off Γ, lacks the crystal's symmetry. For 107 bulk crystals with that warning, the HSE06 gaps were within 0.1 eV of VASP's. Its effect on the slabs is untested.", "warnings": ["Nothing tests how far the two crystals would react in time, or whether this interface could be grown. Other faces, endings or oxygen contents can give very different values."], "caution": "Some of these results are doubtful; see the notes after them.", "substrate": {"formula": "K2PdCl6", "space_group": "Fm-3m", "lattice_lengths_A": [9.62, 9.62, 9.62], "face": "(111)", "cells_in_the_ending": 1, "outer_planes_before_relaxing": "KCl₃, Pd at 1.4 Å, KCl₃ at 2.7 Å", "on_the_relaxed_bare_face": "each element's outermost atom lies at a depth of 0.0 Å for Cl, 0.2 Å for K and 1.3 Å for Pd", "hse06_gap_eV": 2.14, "r2scan_rvv10_gap_without_spin_orbit_coupling_eV": 1.23, "spin_orbit_coupling_included": true, "bare_ionisation_energy_eV": 7.7, "bare_electron_affinity_eV": 5.56}, "film": {"formula": "CaIr2P2", "space_group": "P3_221", "lattice_lengths_A": [6.59, 6.59, 7.04], "face": "(0001)", "cells_in_the_ending": 2, "outer_planes_before_relaxing": "Ir, P₂ at 0.9 Å, Ca₂Ir₂ at 1.2 Å, P₂ at 1.5 Å", "on_the_relaxed_bare_face": "each element's outermost atom lies at a depth of 0.0 Å for Ir, 0.4 Å for P and 0.7 Å for Ca", "note": "The lattice lengths are the unstrained crystal's, and the bare levels the strained film's.", "hse06_gap_eV": 0.67, "r2scan_rvv10_gap_without_spin_orbit_coupling_eV": 0.55, "spin_orbit_coupling_included": true, "bare_ionisation_energy_eV": 4.55, "bare_electron_affinity_eV": 3.88}, "fit": "2 cells of CaIr₂P₂(0001) on 2 of K₂PdCl₆(111), with [2-1-10] along [10-1], in 80.1 Å² and 192 atoms; the film is strained by +3.2% and +3.2% in the plane and −2.4% along its normal", "values": {"valence_offset_eV": 1.6, "conduction_offset_eV": 0.13, "work_of_separation_J_per_m2": 1.35, "shortest_distance_across_A": 2.4, "interface_dipole_eV": -1.55, "alignment": "between types I and II, as the two conduction edges are nearly level"}, "standard_errors": {}, "definitions": {"valence_offset_eV": "The film's valence edge less the substrate's.", "conduction_offset_eV": "The film's conduction edge less the substrate's.", "work_of_separation_J_per_m2": "The energy to part the interface into two relaxed slabs, with the film still strained.", "shortest_distance_across_A": "The shortest distance between an atom of the substrate and one of the film.", "interface_dipole_eV": "How far joining raises the film's levels against the substrate's, from where a common vacuum level puts them."}, "search": ["the learned potential PET-MAD, with D3's dispersion, relaxed 32 placings, and has a work of separation of 1.40 J/m² for this one", "K₂PdCl₆ ends, before relaxing and in one cell of its face, in KCl₃, Pd at 1.4 Å, KCl₃ at 2.7 Å", "CaIr₂P₂(0001) is made neutral by a partly filled outer plane, and ends, before relaxing and in 2 cells of its face, in Ir, P₂ at 0.9 Å, Ca₂Ir₂ at 1.2 Å, P₂ at 1.5 Å", "CaIr₂P₂ is chiral, and the search may have laid it in either hand"], "other_endings": [], "bonding": "shortest distance across 2.40 Å (Ir–Cl, the film's atom first); contacts within 1.17 times their covalent radii and 0.7 Å of both atoms' shortest: Ir–Cl 5.0 per nm² at 2.40–2.66 Å, Ca–Cl 7.5 per nm² at 2.71–2.87 Å, P–K 2.5 per nm² at 3.24–3.50 Å", "structure": {"cell_A": [[6.802, 0.0, 0.0], [0.0, 11.782, 0.0], [0.0, 0.0, 61.44]], "symbols": "K Cl Cl Cl Pd Cl Cl Cl K K Cl Cl Cl Pd Cl Cl Cl K K Cl Cl Cl Pd Cl Cl Cl K K Cl Cl Cl Pd Cl Cl Cl K K Cl Cl Cl Pd Cl Cl Cl K K Cl Cl Cl Pd Cl Cl Cl K K Cl Cl Cl Pd Cl Cl Cl K K Cl Cl Cl Pd Cl Cl Cl K Ir P P Ca Ir Ca Ir P P Ir Ir P P Ca Ir Ca Ir P P Ir Ir P P Ca Ir Ca Ir P P Ir Ir P P Ca Ir Ca Ir P P Ir Ir P P Ca Ir Ca Ir P P Ir Ir P P Ca Ir Ca Ir P P Ir Ir P P Ca Ir Ca Ir P P Ir Ir P P Ca Ir Ca Ir P P Ir Ir P P Ca Ir Ca Ir P P Ir Ir P P Ca Ir Ca Ir P P Ir Ir P P Ca Ir Ca Ir P P Ir Ir P P Ca Ir Ca Ir P P Ir", "substrate_atoms": 72, "positions_from_the_learned_potential_A": [[0.01, 3.92, 6.82], [5.16, 0.95, 6.62], [3.4, 3.99, 6.62], [1.65, 0.95, 6.62], [3.41, 5.89, 7.94], [5.04, 4.95, 9.31], [0.0, 1.88, 9.31], [1.78, 4.95, 9.31], [3.41, 1.96, 9.4], [3.4, 5.89, 12.18], [1.76, 2.91, 12.23], [3.4, 0.07, 12.23], [5.04, 2.91, 12.23], [3.4, 1.96, 13.57], [5.04, 1.02, 14.91], [3.4, 3.86, 14.91], [1.76, 1.02, 14.91], [6.8, 3.93, 14.96], [3.4, 1.96, 17.73], [5.16, 4.88, 17.78], [0.0, 2.03, 17.78], [1.64, 4.88, 17.78], [0.0, 3.93, 19.12], [1.64, 2.98, 20.46], [0.0, 5.82, 20.46], [5.16, 2.98, 20.46], [3.4, 5.89, 20.51], [6.79, 3.66, 23.06], [5.14, 0.78, 23.53], [3.6, 4.0, 23.58], [1.77, 1.04, 23.41], [0.02, 11.78, 24.92], [5.1, 5.34, 26.46], [6.64, 1.92, 26.31], [1.96, 4.64, 26.93], [3.43, 1.97, 25.72], [3.41, 9.81, 6.82], [1.75, 6.84, 6.62], [0.0, 9.88, 6.62], [5.06, 6.84, 6.62], [0.01, 11.78, 7.94], [1.64, 10.84, 9.31], [3.4, 7.77, 9.31], [5.18, 10.84, 9.31], [0.01, 7.85, 9.4], [0.0, 11.78, 12.18], [5.16, 8.8, 12.23], [0.0, 5.96, 12.23], [1.64, 8.8, 12.23], [6.8, 7.85, 13.57], [1.64, 6.91, 14.91], [0.0, 9.75, 14.91], [5.16, 6.91, 14.91], [3.4, 9.82, 14.96], [6.8, 7.85, 17.73], [1.76, 10.77, 17.78], [3.4, 7.92, 17.78], [5.04, 10.77, 17.78], [3.4, 9.82, 19.12], [5.04, 8.87, 20.46], [3.4, 11.71, 20.46], [1.76, 8.87, 20.46], [0.0, 11.78, 20.51], [3.29, 9.99, 23.01], [1.39, 6.37, 23.71], [0.12, 9.93, 23.54], [4.58, 7.2, 23.38], [3.26, 5.89, 24.98], [1.69, 10.95, 26.56], [2.74, 7.85, 26.48], [5.24, 10.63, 26.92], [6.4, 7.88, 25.54], [4.59, 2.53, 54.82], [3.09, 4.16, 54.56], [6.61, 9.81, 54.59], [0.02, 5.07, 54.17], [5.38, 8.02, 54.17], [3.68, 11.2, 54.19], [2.06, 2.13, 54.16], [3.07, 8.17, 54.1], [6.55, 2.09, 54.02], [3.17, 5.96, 53.15], [6.72, 11.6, 53.17], [5.18, 6.75, 52.28], [1.8, 0.85, 52.27], [4.22, 2.89, 51.94], [0.57, 2.86, 51.95], [0.86, 8.67, 52.0], [3.94, 8.76, 51.96], [1.81, 4.9, 51.68], [5.27, 10.75, 51.69], [6.6, 5.78, 50.83], [3.26, 11.68, 50.84], [6.43, 3.6, 49.98], [3.03, 9.49, 49.98], [3.61, 6.43, 49.68], [2.0, 3.69, 49.68], [0.21, 0.54, 49.68], [5.41, 9.58, 49.68], [6.49, 7.49, 49.39], [3.08, 1.6, 49.39], [4.9, 2.87, 48.54], [1.49, 8.76, 48.54], [3.13, 4.13, 47.69], [6.53, 10.02, 47.69], [0.19, 5.2, 47.39], [5.4, 7.96, 47.4], [3.59, 11.09, 47.39], [2.0, 2.07, 47.4], [3.06, 8.02, 47.1], [6.46, 2.13, 47.1], [3.25, 5.85, 46.25], [6.65, 11.74, 46.25], [5.26, 6.78, 45.4], [1.86, 0.89, 45.4], [4.22, 2.87, 45.1], [0.59, 2.88, 45.1], [0.82, 8.76, 45.1], [4.0, 8.77, 45.1], [1.86, 4.88, 44.79], [5.26, 10.77, 44.79], [6.66, 5.77, 43.96], [3.26, 11.66, 43.96], [6.43, 3.6, 43.11], [3.03, 9.49, 43.11], [3.61, 6.43, 42.81], [2.0, 3.69, 42.81], [0.21, 0.54, 42.81], [5.41, 9.58, 42.81], [6.49, 7.49, 42.52], [3.08, 1.6, 42.52], [4.9, 2.87, 41.66], [1.49, 8.76, 41.66], [3.13, 4.13, 40.81], [6.53, 10.02, 40.81], [0.19, 5.2, 40.51], [5.4, 7.96, 40.52], [3.59, 11.09, 40.51], [2.0, 2.07, 40.52], [3.06, 8.02, 40.22], [6.46, 2.13, 40.22], [3.25, 5.85, 39.38], [6.65, 11.74, 39.38], [5.26, 6.78, 38.53], [1.86, 0.89, 38.53], [4.22, 2.87, 38.23], [0.59, 2.88, 38.22], [0.82, 8.76, 38.23], [4.0, 8.77, 38.22], [1.86, 4.88, 37.92], [5.26, 10.77, 37.92], [6.66, 5.77, 37.08], [3.26, 11.66, 37.08], [6.43, 3.6, 36.23], [3.03, 9.49, 36.23], [3.61, 6.43, 35.94], [2.0, 3.69, 35.93], [0.21, 0.54, 35.94], [5.41, 9.58, 35.93], [6.49, 7.49, 35.64], [3.08, 1.6, 35.64], [4.9, 2.87, 34.79], [1.49, 8.76, 34.79], [3.13, 4.13, 33.94], [6.53, 10.02, 33.94], [0.19, 5.2, 33.64], [5.4, 7.96, 33.65], [3.59, 11.09, 33.64], [2.0, 2.07, 33.65], [3.06, 8.04, 33.34], [6.45, 2.14, 33.35], [3.21, 5.84, 32.49], [6.66, 11.73, 32.5], [5.2, 6.76, 31.65], [1.82, 0.9, 31.63], [4.25, 2.96, 31.38], [0.58, 2.9, 31.36], [0.86, 8.83, 31.38], [4.03, 8.79, 31.34], [1.82, 4.88, 31.03], [5.26, 10.78, 31.03], [6.61, 5.73, 30.25], [3.32, 11.77, 30.27], [6.37, 3.55, 29.34], [3.06, 9.57, 29.41], [3.63, 6.29, 28.51], [1.88, 3.65, 29.11], [0.26, 0.46, 28.52], [5.39, 9.57, 29.07], [6.59, 7.59, 28.96], [3.16, 1.8, 28.9], [1.29, 9.06, 28.23]], "relaxed_positions_A": [[0.01, 3.92, 6.82], [5.16, 0.95, 6.62], [3.4, 3.99, 6.62], [1.65, 0.95, 6.62], [3.41, 5.89, 7.94], [5.04, 4.95, 9.31], [0.0, 1.88, 9.31], [1.78, 4.95, 9.31], [3.41, 1.96, 9.4], [3.4, 5.89, 12.18], [1.76, 2.91, 12.23], [3.4, 0.07, 12.23], [5.04, 2.91, 12.23], [3.4, 1.96, 13.57], [5.04, 1.02, 14.91], [3.4, 3.86, 14.91], [1.76, 1.02, 14.91], [6.8, 3.93, 14.96], [3.4, 1.96, 17.73], [5.16, 4.88, 17.78], [0.0, 2.03, 17.78], [1.64, 4.88, 17.78], [0.0, 3.93, 19.12], [1.64, 2.98, 20.46], [0.0, 5.82, 20.46], [5.16, 2.98, 20.46], [3.4, 5.89, 20.51], [6.81, 3.68, 23.1], [5.17, 0.78, 23.49], [3.59, 4.02, 23.57], [1.85, 1.08, 23.33], [0.07, 11.79, 24.86], [5.11, 5.32, 26.39], [6.67, 1.92, 26.23], [1.96, 4.61, 26.96], [3.44, 1.96, 25.71], [3.41, 9.81, 6.82], [1.75, 6.84, 6.62], [0.0, 9.88, 6.62], [5.06, 6.84, 6.62], [0.01, 11.78, 7.94], [1.64, 10.84, 9.31], [3.4, 7.77, 9.31], [5.18, 10.84, 9.31], [0.01, 7.85, 9.4], [0.0, 11.78, 12.18], [5.16, 8.8, 12.23], [0.0, 5.96, 12.23], [1.64, 8.8, 12.23], [6.8, 7.85, 13.57], [1.64, 6.91, 14.91], [0.0, 9.75, 14.91], [5.16, 6.91, 14.91], [3.4, 9.82, 14.96], [6.8, 7.85, 17.73], [1.76, 10.77, 17.78], [3.4, 7.92, 17.78], [5.04, 10.77, 17.78], [3.4, 9.82, 19.12], [5.04, 8.87, 20.46], [3.4, 11.71, 20.46], [1.76, 8.87, 20.46], [0.0, 11.78, 20.51], [3.34, 9.97, 23.04], [1.46, 6.41, 23.66], [0.18, 9.94, 23.49], [4.7, 7.2, 23.28], [3.3, 5.91, 24.94], [1.69, 10.93, 26.53], [2.83, 7.87, 26.42], [5.23, 10.63, 26.95], [6.43, 7.9, 25.52], [4.53, 2.53, 54.8], [3.03, 4.16, 54.54], [6.56, 9.8, 54.57], [-0.04, 5.07, 54.15], [5.32, 8.02, 54.14], [3.63, 11.19, 54.17], [2.0, 2.13, 54.14], [3.01, 8.17, 54.08], [6.5, 2.09, 54.0], [3.12, 5.95, 53.13], [6.67, 11.59, 53.15], [5.13, 6.75, 52.26], [1.75, 0.85, 52.25], [4.16, 2.88, 51.92], [0.52, 2.86, 51.93], [0.81, 8.66, 51.98], [3.89, 8.76, 51.94], [1.76, 4.89, 51.66], [5.21, 10.75, 51.67], [6.55, 5.77, 50.81], [3.2, 11.67, 50.82], [6.38, 3.59, 49.96], [2.98, 9.48, 49.96], [3.55, 6.42, 49.66], [1.95, 3.68, 49.66], [0.15, 0.53, 49.66], [5.35, 9.57, 49.66], [6.43, 7.48, 49.37], [3.03, 1.59, 49.37], [4.84, 2.86, 48.52], [1.44, 8.75, 48.52], [3.07, 4.13, 47.67], [6.47, 10.02, 47.67], [0.13, 5.19, 47.36], [5.34, 7.95, 47.37], [3.53, 11.09, 47.36], [1.94, 2.06, 47.37], [3.0, 8.02, 47.08], [6.4, 2.13, 47.08], [3.19, 5.85, 46.23], [6.6, 11.74, 46.23], [5.2, 6.78, 45.38], [1.8, 0.89, 45.38], [4.16, 2.86, 45.08], [0.54, 2.87, 45.07], [0.76, 8.75, 45.08], [3.94, 8.76, 45.07], [1.8, 4.88, 44.77], [5.2, 10.77, 44.77], [6.61, 5.76, 43.94], [3.21, 11.66, 43.94], [6.38, 3.59, 43.09], [2.98, 9.48, 43.09], [3.55, 6.42, 42.79], [1.95, 3.68, 42.78], [0.15, 0.53, 42.79], [5.35, 9.57, 42.78], [6.43, 7.48, 42.49], [3.03, 1.59, 42.49], [4.84, 2.86, 41.64], [1.44, 8.75, 41.64], [3.07, 4.13, 40.79], [6.47, 10.02, 40.79], [0.13, 5.19, 40.49], [5.34, 7.95, 40.5], [3.53, 11.09, 40.49], [1.94, 2.06, 40.5], [3.0, 8.02, 40.2], [6.4, 2.13, 40.2], [3.19, 5.85, 39.35], [6.6, 11.74, 39.35], [5.2, 6.78, 38.5], [1.8, 0.89, 38.5], [4.16, 2.86, 38.21], [0.54, 2.87, 38.2], [0.76, 8.75, 38.21], [3.94, 8.76, 38.2], [1.8, 4.88, 37.9], [5.2, 10.77, 37.9], [6.61, 5.76, 37.06], [3.21, 11.66, 37.06], [6.38, 3.59, 36.21], [2.98, 9.48, 36.21], [3.55, 6.42, 35.91], [1.95, 3.68, 35.91], [0.15, 0.53, 35.91], [5.35, 9.57, 35.91], [6.43, 7.48, 35.62], [3.03, 1.59, 35.62], [4.84, 2.86, 34.77], [1.44, 8.75, 34.77], [3.07, 4.13, 33.92], [6.47, 10.02, 33.92], [0.13, 5.19, 33.62], [5.34, 7.95, 33.62], [3.53, 11.09, 33.62], [1.94, 2.06, 33.62], [3.01, 8.03, 33.34], [6.41, 2.13, 33.34], [3.18, 5.87, 32.49], [6.61, 11.75, 32.48], [5.15, 6.74, 31.61], [1.76, 0.88, 31.61], [4.23, 2.96, 31.39], [0.54, 2.89, 31.35], [0.83, 8.83, 31.4], [3.97, 8.75, 31.33], [1.81, 4.87, 31.02], [5.23, 10.74, 31.03], [6.6, 5.7, 30.24], [3.26, 11.69, 30.29], [6.38, 3.54, 29.31], [3.02, 9.54, 29.39], [3.62, 6.28, 28.49], [1.89, 3.59, 29.13], [0.22, 0.47, 28.49], [5.37, 9.52, 29.09], [6.61, 7.58, 29.0], [3.14, 1.73, 28.93], [1.25, 9.04, 28.2]], "largest_force_eV_per_A": 0.065}, "notes_on_the_results": {"warnings": ["In the slab of CaIr₂P₂, the elements' potentials have shifted from the bulk's by amounts that differ by 0.27 eV, and their mean places its edges.", "Alone, the slab of CaIr₂P₂ has states deep in its gap, as a face that isn't fully reconstructed does. Its bare levels, the dipole and the work may therefore be far from a real surface's, and so may the line-up where the crystals hardly bond."]}, "run_times": ["structure search with the learned potential PET-MAD and D3 (192 atoms): 349 s on 16 vCPUs (AMD EPYC).", "r²SCAN+rVV10 potentials and edges of a bulk crystal in our DFT code, 2 runs (9 to 15 atoms): 6 to 7 s each on 16 vCPUs (AMD EPYC).", "HSE06 band edges of a bulk crystal in our DFT code (9 atoms): 10 s on 16 vCPUs (AMD EPYC).", "HSE06 band edges of a bulk crystal in our DFT code (15 atoms): 17 s on 60 vCPUs (AMD EPYC).", "r²SCAN+rVV10 relaxation of a slab in our DFT code, 3 runs (72 to 192 atoms): 84 to 2,560 s each on 16 vCPUs (Intel Xeon).", "r²SCAN+rVV10 single point of a slab in our DFT code, 3 runs (72 to 192 atoms): 71 to 727 s each on 16 vCPUs (Intel Xeon)."]}